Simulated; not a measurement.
{"material": "amorphous Al₅₇Si₃₈Ti₅ oxynitride with 37% N", "family": "silicate, aluminate and oxynitride glasses", "design": {"Al": 57, "Mg": 0, "Sr": 0, "La": 0, "Y": 0, "Sc": 0, "Ta": 0, "Ti": 5, "nitrogen": 37}, "nominal_atomic_percent": {"Al": 23.29, "Si": 15.53, "Ti": 2.04, "O": 37.26, "N": 21.88}, "method": "One small cell of this glass, which a learned potential quenched from the melt. r²SCAN in the DFT code relaxed the atoms without spin, in a cell whose volume the potential had set, and HSE06 was run on the result. A gap lies between a cell's highest filled and lowest empty levels at Γ, so tail and defect states count. The formation energy is from the elements' crystals and O₂ and N₂ molecules, with no correction. The quench is many orders of magnitude faster than any real melt's, and the glass has no hydrogen or pores, so a deposited film may be denser or lighter. This composition may crystallise, unmix or lose nitrogen when it is really melted.", "check_against_measurements": "None of these values has been checked against measurements.", "atoms_in_the_cell": {"Al": 18, "N": 18, "O": 30, "Si": 13, "Ti": 2}, "shows_crystalline_order": false, "formation_energy_ev_per_atom": -2.252, "r2scan_gap_ev": 1.387, "hse06_gap_ev": 2.468, "relaxation": {"converged": true, "steps": 11, "energy_change_ev": -0.166, "largest_force_left_ev_per_angstrom": 0.022}, "structure_from_the_learned_potential": {"cubic_cell_side_angstrom": 9.874, "positions_angstrom": {"Al": [[4.201, 7.464, 2.068], [9.352, 4.419, 7.326], [5.725, 8.026, 5.039], [7.286, 0.493, 0.518], [8.794, 2.938, 4.578], [4.198, 5.233, 4.704], [6.726, 3.362, 8.896], [6.342, 5.979, 7.197], [0.064, 9.116, 8.848], [3.859, 5.019, 8.719], [9.052, 5.512, 2.801], [8.534, 9.538, 5.439], [6.197, 9.166, 7.589], [2.447, 2.127, 1.698], [4.243, 0.344, 9.584], [8.914, 7.188, 7.094], [1.417, 4.708, 0.642], [1.552, 7.366, 3.993]], "N": [[4.618, 8.881, 6.444], [2.428, 7.744, 2.491], [4.873, 1.463, 5.288], [7.424, 2.364, 0.586], [5.115, 6.421, 5.819], [0.232, 5.878, 1.365], [3.222, 4.866, 0.585], [1.013, 1.814, 8.293], [5.919, 4.383, 1.528], [3.656, 3.029, 2.785], [7.558, 6.599, 2.469], [8.399, 3.766, 2.992], [3.336, 1.799, 0.153], [1.731, 0.607, 2.485], [2.136, 0.681, 5.437], [0.196, 3.557, 5.795], [9.643, 9.257, 6.958], [7.473, 8.382, 4.615]], "O": [[0.433, 8.726, 4.208], [3.041, 3.649, 7.945], [8.855, 0.446, 9.557], [0.952, 2.989, 0.997], [7.696, 5.626, 9.851], [5.955, 9.828, 9.228], [5.391, 8.159, 3.274], [6.188, 2.087, 2.995], [2.608, 7.448, 5.423], [7.379, 9.328, 1.881], [0.485, 5.854, 4.08], [9.346, 7.396, 8.873], [7.102, 0.387, 6.527], [3.504, 0.883, 7.733], [5.381, 6.903, 0.843], [5.279, 3.92, 4.69], [7.029, 7.657, 7.464], [3.52, 6.601, 7.945], [0.465, 6.031, 6.631], [2.61, 4.84, 5.264], [4.129, 5.75, 2.993], [5.666, 4.845, 8.41], [1.365, 9.064, 0.104], [3.797, 9.084, 0.96], [8.012, 5.537, 6.961], [0.275, 4.86, 8.969], [8.433, 3.194, 8.269], [5.902, 2.306, 7.754], [9.512, 1.125, 4.647], [7.434, 2.676, 5.569]], "Si": [[6.298, 1.852, 6.275], [3.755, 7.299, 6.527], [1.04, 5.011, 5.441], [4.204, 4.456, 1.913], [6.605, 5.942, 1.217], [9.287, 6.048, 9.826], [7.118, 8.166, 2.96], [1.156, 0.306, 4.038], [7.052, 3.172, 2.096], [3.717, 0.503, 6.093], [4.895, 2.563, 3.913], [2.172, 9.069, 1.507], [2.705, 2.204, 8.537]], "Ti": [[0.632, 1.176, 6.588], [9.46, 2.308, 9.619]]}}, "structure_relaxed_by_dft": {"cubic_cell_side_angstrom": 9.874, "positions_angstrom": {"Al": [[4.184, 7.449, 2.069], [9.344, 4.414, 7.327], [5.725, 8.038, 5.036], [7.275, 0.482, 0.526], [8.818, 2.932, 4.574], [4.221, 5.219, 4.688], [6.709, 3.366, 8.924], [6.312, 5.966, 7.183], [0.091, 9.133, 8.833], [3.839, 5.032, 8.726], [9.055, 5.505, 2.801], [8.662, 9.463, 5.355], [6.202, 9.167, 7.588], [2.459, 2.129, 1.711], [4.229, 0.333, 9.589], [8.874, 7.148, 7.106], [1.403, 4.721, 0.624], [1.537, 7.379, 4.002]], "N": [[4.605, 8.886, 6.452], [2.411, 7.747, 2.501], [4.887, 1.484, 5.298], [7.435, 2.358, 0.591], [5.089, 6.434, 5.81], [0.231, 5.89, 1.37], [3.211, 4.841, 0.585], [1.011, 1.813, 8.298], [5.921, 4.362, 1.524], [3.656, 3.034, 2.8], [7.554, 6.579, 2.464], [8.419, 3.754, 2.996], [3.339, 1.802, 0.162], [1.734, 0.61, 2.484], [2.136, 0.706, 5.44], [0.209, 3.551, 5.819], [9.669, 9.311, 6.956], [7.482, 8.362, 4.609]], "O": [[0.408, 8.756, 4.225], [3.02, 3.659, 7.942], [8.855, 0.441, 9.568], [0.924, 2.979, 0.955], [7.695, 5.606, 9.853], [5.939, 9.815, 9.23], [5.386, 8.151, 3.275], [6.194, 2.07, 2.994], [2.565, 7.501, 5.443], [7.378, 9.316, 1.885], [0.488, 5.852, 4.092], [9.332, 7.408, 8.865], [7.111, 0.364, 6.529], [3.506, 0.9, 7.738], [5.382, 6.91, 0.837], [5.336, 3.937, 4.647], [7.017, 7.644, 7.473], [3.477, 6.611, 7.953], [0.441, 6.033, 6.622], [2.622, 4.86, 5.272], [4.138, 5.746, 2.981], [5.638, 4.838, 8.397], [1.372, 9.058, 0.102], [3.79, 9.079, 0.967], [7.989, 5.514, 6.956], [0.274, 4.892, 8.951], [8.436, 3.189, 8.294], [5.923, 2.314, 7.754], [9.545, 1.135, 4.615], [7.463, 2.664, 5.57]], "Si": [[6.338, 1.826, 6.282], [3.733, 7.299, 6.525], [1.053, 5.013, 5.449], [4.199, 4.446, 1.908], [6.595, 5.931, 1.214], [9.28, 6.055, 9.832], [7.099, 8.137, 2.95], [1.155, 0.335, 4.032], [7.064, 3.162, 2.114], [3.729, 0.526, 6.101], [4.912, 2.571, 3.917], [2.175, 9.067, 1.511], [2.714, 2.215, 8.548]], "Ti": [[0.653, 1.242, 6.581], [9.432, 2.297, 9.641]]}}, "run_times": ["a learned potential's quench at 7 K/ps in LAMMPS, 4 melts to a run, 4 runs (399 to 401 atoms): 3,653 to 3,988 s each on 4 vCPUs (AMD EPYC).", "a learned potential's quench of 6 small cells in LAMMPS (81 atoms): 290 s on 4 vCPUs (AMD EPYC).", "r²SCAN relaxation, 6 runs (78 to 81 atoms): 26 to 97 s each on 16 vCPUs (AMD EPYC, Intel Xeon).", "r²SCAN single point, 6 runs (78 to 81 atoms): 5 to 20 s each on 16 vCPUs (AMD EPYC, Intel Xeon).", "HSE06 single point, 6 runs (78 to 81 atoms): 14 to 44 s each on 16 vCPUs (AMD EPYC, Intel Xeon)."]}